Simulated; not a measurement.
{"material": "P6₃/mmc Nb₂AlC(0001) on I-42m Cu₂ZnGeSe₄(101)", "family": "metals on semiconductors and insulators", "design": {"substrate": "Cu2ZnGeSe4", "film": "Nb2AlC", "fit": 1}, "method": "One abrupt interface between two stoichiometric slabs in vacuum, at 0 K, with the film strained to the substrate. Indices are on the axes of each space group's standard setting. Each crystal was relaxed beforehand in r²SCAN+rVV10 in VASP. The learned potential PET-MAD ranked its faces and endings, and with D3 chose the arrangement, and but for magnetic metals and some other magnets set the film's thinning and inner displacements and each slab's far face, which DFT holds as they are. r²SCAN+rVV10 in our DFT code (PAW, 480 eV, dipole correction) relaxed up to 6 Å on each side of the interface, and the same atoms of each slab alone, for up to three pairs of endings. The values are those of the pair with the highest work of separation less the cost of its two cuts, which is the potential's less what the bare slabs gain in DFT. Band edges are those of the unstrained bulk crystals in HSE06, plus any spin–orbit shift from r²SCAN in VASP, lined up by the atoms' potentials in each slab's middle, and followed to the interface along any field there.", "check_against_measurements": {"summary": "The barriers were compared with published measurements on 249 pairs, whatever face was measured and with a pair's two barriers related by its measured gap, and were 0.45 eV off for electrons and 0.53 for holes (root mean square), with the largest misses on wide gaps. Their differences between two substrates under one metal beat predicting none, though for electrons only narrowly without the gaps of over 5 eV, but those between two metals on one substrate didn't: they were 0.44 eV off against 0.38, though 70% of those measured at 0.2 eV or more had the right sign. The works were compared with those of 62 pairs, mostly from liquid drops on ceramics or glass and then raised by 28% (the median by which the solid metals' calculated surface energies exceed their liquids' measured surface tensions), and were 0.76 J/m² too high on average, most of all on nitrides, SiC and diamond, and their differences were worse than predicting none (1.04 against 0.54 J/m²). The dipole is unchecked. Where two metals' barriers were calculated to differ by 0.65 eV or more, the measured difference was typically a third of that, so a ranking of metals is the calculation's, and may not hold in real contacts. The 25 electron barriers that were calculated at 0.6 eV or less, with 1.5 eV or more for holes, were 0.5 eV too low on average. About a fifth of the library was added after this comparison: most of its magnets, ordered alloys and semimetals, every crystal of over 24 atoms, and those with Pr, Nd or a noble gas. Eleven electron barriers with those metals, seven of them Cr's, were then 0.77 eV off, or 0.43 without Cr on BN, which was 2.2 eV too low. Three more were stopped unfinished.", "properties": {"electron barrier": {"bar": "missed, with an error in a change of substrate of 0.63 eV, against a bar of 0.40 and 1.31 for predicting no change", "least_change_taken_as_resolved": "0.65 eV"}, "hole barrier": {"bar": "missed, with an error in a change of substrate of 0.80 eV, against a bar of 0.40 and 1.71 for predicting no change", "least_change_taken_as_resolved": "0.8 eV"}}, "failed": {"a barrier's change between two metals on one substrate": "an error of 0.44 eV, against a bar of 0.40 and 0.38 for predicting no change", "work of separation": "an error in a change of 1.04 J/m², against a bar of 0.45 and 0.54 for predicting no change"}}, "known_limit": "Against measurements of liquid metals on crystals with a gap, this method's works of separation did worse than predicting no change. They are those of ideal, clean faces, and can be many times the measured ones, above all on diamond, SiC and nitrides. Our DFT code often warns that a k-mesh, which is shifted off Γ, lacks the crystal's symmetry. For 107 bulk crystals with that warning, the HSE06 gaps were within 0.1 eV of VASP's. Its effect on the slabs is untested.", "warnings": ["Nothing tests how far the two crystals would react in time, or whether this interface could be grown. Other faces, endings or oxygen contents can give very different values."], "caution": "Some of these results are doubtful; see the notes after them.", "substrate": {"formula": "Cu2ZnGeSe4", "space_group": "I-42m", "lattice_lengths_A": [5.562, 5.562, 11.136], "face": "(101)", "cells_in_the_ending": 1, "outer_planes_before_relaxing": "Se, Ge at 0.6 Å, Se at 1.2 Å, Cu at 1.8 Å", "on_the_relaxed_bare_face": "each element's outermost atom lies at a depth of 0.0 Å for Se, 1.1 Å for Ge, 1.7 Å for Cu and 3.0 Å for Zn", "hse06_gap_eV": 0.8, "r2scan_rvv10_gap_without_spin_orbit_coupling_eV": 0.11, "spin_orbit_coupling_included": true, "bare_ionisation_energy_eV": 5.71, "bare_electron_affinity_eV": 4.92}, "film": {"formula": "Nb2AlC", "space_group": "P6_3/mmc", "lattice_lengths_A": [3.097, 3.097, 13.922], "face": "(0001)", "cells_in_the_ending": 1, "outer_planes_before_relaxing": "Nb, C at 1.3 Å, Nb at 2.5 Å", "on_the_relaxed_bare_face": "each element's outermost atom lies at a depth of 0.0 Å for Nb, 1.1 Å for C and 4.6 Å for Al", "note": "The lattice lengths are the unstrained crystal's, and the bare levels the strained film's.", "bare_work_function_eV": 4.76}, "fit": "8 cells of Nb₂AlC(0001) on 2 of Cu₂ZnGeSe₄(101), with [1-100] along [010], in 69.2 Å² and 144 atoms; the film is strained by +3.7% and +0.5% in the plane and −1.8% along its normal", "values": {"electron_barrier_eV": -0.12, "hole_barrier_eV": 0.91, "work_of_separation_J_per_m2": 3.45, "shortest_distance_across_A": 2.51, "interface_dipole_eV": -0.03}, "standard_errors": {"work_of_separation_J_per_m2": 0.05, "electron_barrier_eV": 0.37, "hole_barrier_eV": 0.37, "interface_dipole_eV": 0.38, "shortest_distance_across_A": 0.03}, "definitions": {"electron_barrier_eV": "The substrate's conduction edge less the Fermi level.", "hole_barrier_eV": "The Fermi level less the substrate's valence edge.", "work_of_separation_J_per_m2": "The energy to part the interface into two relaxed slabs, with the film still strained.", "shortest_distance_across_A": "The shortest distance between an atom of the substrate and one of the film.", "interface_dipole_eV": "How far joining raises the film's levels against the substrate's, from where a common vacuum level puts them.", "standard_errors": "Rough allowances for tied endings, a field in a slab, charge in r²SCAN's bands or a semimetal's gap on the k-mesh. They aren't statistical, and leave out the method's own error."}, "search": ["the learned potential PET-MAD, with D3's dispersion, relaxed 64 placings of 4 pairs of endings, and has a work of separation of 3.70 J/m² for this one", "Cu₂ZnGeSe₄ ends, before relaxing and in one cell of its face, in Se, Ge at 0.6 Å, Se at 1.2 Å, Cu at 1.8 Å", "Nb₂AlC ends, before relaxing and in one cell of its face, in Nb, C at 1.3 Å, Nb at 2.5 Å"], "other_endings": ["in the same DFT with Cu₂ZnGeSe₄ ending in Cu, Se at 0.6 Å, Zn at 1.2 Å, Se at 1.9 Å, which ranks 0.09 J/m² behind: electron barrier 0.51 eV, hole barrier 0.28 eV, dipole −0.69 eV and work of separation 3.35 J/m², with a bare ionisation energy of 5.73 eV for Cu₂ZnGeSe₄ and Nb–Se nearest across (its joined cell's furthest atom, of Zn, moved 2.43 Å; less sure, for charge in r²SCAN's own bands, a rearranged joined cell and the start of a reaction or of mixing)", "another pair of endings ties with the first, in this ranking or in the potential's alone, so its values could have come first"], "bonding": "shortest distance across 2.51 Å (Nb–Ge, the film's atom first); contacts within 1.17 times their covalent radii and 0.7 Å of both atoms' shortest: Nb–Ge 8.7 per nm² at 2.51–3.07 Å, Nb–Se 17.3 per nm² at 2.54–2.88 Å, Nb–Cu 5.8 per nm² at 2.63–3.15 Å", "structure": {"cell_A": [[5.562, 0.0, 0.0], [0.0, 12.448, 0.0], [0.0, 0.0, 50.4]], "symbols": "Cu Se Zn Se Cu Se Ge Se Cu Se Zn Se Cu Se Ge Se Cu Se Zn Se Cu Se Ge Se Cu Se Zn Se Cu Se Ge Se Cu Se Zn Se Cu Se Ge Se Cu Se Zn Se Cu Se Ge Se Cu Se Zn Se Cu Se Ge Se Cu Se Zn Se Cu Se Ge Se Cu Se Zn Se Cu Se Ge Se Cu Se Zn Se Cu Se Ge Se Al Nb C Nb Al Nb C Nb Al Nb C Nb Al Nb C Nb Al Nb C Nb Al Nb C Nb Al Nb C Nb Al Nb C Nb Al Nb C Nb Al Nb C Nb Al Nb C Nb Al Nb C Nb Al Nb C Nb Al Nb C Nb Al Nb C Nb Al Nb C Nb", "substrate_atoms": 80, "positions_from_the_learned_potential_A": [[2.96, 3.06, 7.59], [4.38, 4.56, 6.76], [0.43, 12.15, 8.24], [1.29, 1.98, 8.65], [5.2, 3.89, 8.91], [1.26, 5.6, 9.72], [2.79, 1.33, 10.4], [4.14, 3.21, 10.97], [2.71, 5.06, 11.54], [1.42, 0.59, 12.23], [5.56, 2.51, 12.85], [1.42, 4.43, 13.48], [2.78, 0.02, 14.09], [4.14, 1.85, 14.76], [2.78, 3.75, 15.34], [4.14, 5.65, 15.92], [5.56, 1.26, 16.58], [1.42, 3.07, 17.2], [5.56, 4.99, 17.83], [4.2, 0.69, 18.45], [2.78, 2.5, 19.07], [4.14, 4.34, 19.74], [5.56, 0.01, 20.31], [1.36, 1.91, 20.89], [5.56, 3.74, 21.56], [1.42, 5.56, 22.18], [2.78, 1.25, 22.8], [4.2, 3.18, 23.43], [2.78, 4.99, 24.05], [1.36, 0.6, 24.71], [5.56, 2.5, 25.29], [1.35, 4.38, 25.88], [2.96, 0.1, 26.42], [4.28, 1.89, 27.2], [2.71, 3.71, 27.76], [4.08, 5.69, 28.13], [0.34, 1.26, 28.95], [1.39, 3.02, 30.13], [4.22, 4.82, 30.32], [3.99, 1.16, 30.37], [0.18, 9.28, 7.59], [1.6, 10.78, 6.76], [3.21, 5.93, 8.24], [4.07, 8.21, 8.65], [2.42, 10.12, 8.91], [4.04, 11.83, 9.72], [0.01, 7.55, 10.4], [1.36, 9.44, 10.97], [5.49, 11.28, 11.54], [4.2, 6.81, 12.23], [2.78, 8.73, 12.85], [4.2, 10.65, 13.48], [5.56, 6.24, 14.09], [1.36, 8.08, 14.76], [5.56, 9.97, 15.34], [1.36, 11.87, 15.92], [2.78, 7.48, 16.58], [4.2, 9.3, 17.2], [2.78, 11.22, 17.83], [1.42, 6.91, 18.45], [5.56, 8.73, 19.07], [1.36, 10.56, 19.74], [2.78, 6.24, 20.31], [4.14, 8.13, 20.89], [2.78, 9.97, 21.56], [4.2, 11.78, 22.18], [5.56, 7.48, 22.8], [1.42, 9.4, 23.43], [5.56, 11.21, 24.05], [4.14, 6.82, 24.71], [2.78, 8.72, 25.29], [4.18, 10.57, 25.89], [0.14, 6.37, 26.47], [1.61, 8.04, 27.26], [0.05, 9.83, 27.71], [1.41, 11.82, 28.11], [3.59, 7.24, 30.0], [4.79, 9.27, 30.14], [1.69, 11.48, 30.39], [1.3, 6.32, 30.31], [1.25, 6.03, 43.64], [0.29, 7.58, 41.46], [4.92, 6.03, 40.25], [1.21, 6.03, 39.03], [0.27, 7.59, 36.83], [1.2, 6.03, 34.63], [4.95, 6.04, 33.41], [0.21, 7.64, 32.19], [1.25, 9.14, 43.64], [0.29, 10.69, 41.46], [4.92, 9.14, 40.25], [1.21, 9.14, 39.03], [0.27, 10.7, 36.83], [1.17, 9.13, 34.65], [4.83, 9.13, 33.49], [0.26, 10.61, 32.27], [4.03, 7.58, 43.64], [3.07, 9.14, 41.46], [2.14, 7.58, 40.25], [4.0, 7.58, 39.03], [3.06, 9.14, 36.83], [3.96, 7.58, 34.64], [2.09, 7.63, 33.41], [3.06, 9.19, 32.19], [1.25, 12.25, 43.64], [0.29, 1.36, 41.46], [4.92, 12.25, 40.25], [1.21, 12.25, 39.03], [0.27, 1.36, 36.83], [1.22, 12.27, 34.63], [4.99, 12.25, 33.43], [0.35, 1.33, 32.12], [4.03, 10.7, 43.64], [3.07, 12.25, 41.46], [2.14, 10.7, 40.25], [4.0, 10.7, 39.03], [3.06, 12.25, 36.83], [3.98, 10.7, 34.66], [2.12, 10.67, 33.47], [3.12, 12.25, 32.32], [1.25, 2.92, 43.64], [0.29, 4.47, 41.46], [4.92, 2.92, 40.25], [1.21, 2.92, 39.03], [0.27, 4.47, 36.83], [1.25, 2.91, 34.58], [4.99, 2.9, 33.33], [0.39, 4.48, 32.14], [4.03, 1.36, 43.64], [3.07, 2.91, 41.46], [2.14, 1.36, 40.25], [4.0, 1.36, 39.03], [3.06, 2.92, 36.83], [4.05, 1.39, 34.6], [2.18, 1.37, 33.4], [3.13, 2.92, 32.11], [4.03, 4.47, 43.64], [3.07, 6.03, 41.46], [2.14, 4.47, 40.25], [4.0, 4.47, 39.03], [3.06, 6.03, 36.83], [4.05, 4.45, 34.58], [2.18, 4.46, 33.42], [3.04, 6.05, 32.3]], "relaxed_positions_A": [[2.96, 3.06, 7.59], [4.38, 4.56, 6.76], [0.43, 12.15, 8.24], [1.29, 1.98, 8.65], [5.2, 3.89, 8.91], [1.26, 5.6, 9.72], [2.79, 1.33, 10.4], [4.14, 3.21, 10.97], [2.71, 5.06, 11.54], [1.42, 0.59, 12.23], [5.56, 2.51, 12.85], [1.42, 4.43, 13.48], [2.78, 0.02, 14.09], [4.14, 1.85, 14.76], [2.78, 3.75, 15.34], [4.14, 5.65, 15.92], [5.56, 1.26, 16.58], [1.42, 3.07, 17.2], [5.56, 4.99, 17.83], [4.2, 0.69, 18.45], [2.78, 2.5, 19.07], [4.14, 4.34, 19.74], [5.56, 0.01, 20.31], [1.36, 1.91, 20.89], [5.56, 3.74, 21.56], [1.42, 5.56, 22.18], [2.78, 1.25, 22.8], [4.2, 3.18, 23.43], [2.78, 4.99, 24.05], [1.36, 0.6, 24.71], [5.56, 2.5, 25.29], [1.33, 4.39, 25.85], [2.98, 0.09, 26.4], [4.31, 1.86, 27.22], [2.73, 3.7, 27.69], [4.09, 5.64, 28.2], [0.38, 1.23, 29.03], [1.35, 3.04, 30.21], [4.16, 4.77, 30.4], [3.99, 1.16, 30.39], [0.18, 9.28, 7.59], [1.6, 10.78, 6.76], [3.21, 5.93, 8.24], [4.07, 8.21, 8.65], [2.42, 10.12, 8.91], [4.04, 11.83, 9.72], [0.01, 7.55, 10.4], [1.36, 9.44, 10.97], [5.49, 11.28, 11.54], [4.2, 6.81, 12.23], [2.78, 8.73, 12.85], [4.2, 10.65, 13.48], [5.56, 6.24, 14.09], [1.36, 8.08, 14.76], [5.56, 9.97, 15.34], [1.36, 11.87, 15.92], [2.78, 7.48, 16.58], [4.2, 9.3, 17.2], [2.78, 11.22, 17.83], [1.42, 6.91, 18.45], [5.56, 8.73, 19.07], [1.36, 10.56, 19.74], [2.78, 6.24, 20.31], [4.14, 8.13, 20.89], [2.78, 9.97, 21.56], [4.2, 11.78, 22.18], [5.56, 7.48, 22.8], [1.42, 9.4, 23.43], [5.56, 11.21, 24.05], [4.14, 6.82, 24.71], [2.78, 8.72, 25.29], [4.19, 10.56, 25.89], [0.11, 6.35, 26.49], [1.6, 8.02, 27.25], [0.04, 9.81, 27.76], [1.43, 11.8, 28.1], [3.65, 7.28, 30.09], [4.75, 9.36, 30.15], [1.59, 11.63, 30.42], [1.34, 6.38, 30.36], [1.24, 6.06, 43.71], [0.28, 7.62, 41.53], [4.92, 6.06, 40.32], [1.21, 6.06, 39.1], [0.27, 7.62, 36.9], [1.21, 6.07, 34.7], [4.95, 6.09, 33.47], [0.24, 7.69, 32.24], [1.24, 9.18, 43.71], [0.28, 10.73, 41.53], [4.92, 9.17, 40.32], [1.21, 9.17, 39.1], [0.27, 10.73, 36.9], [1.18, 9.17, 34.71], [4.84, 9.18, 33.54], [0.27, 10.64, 32.31], [4.02, 7.62, 43.71], [3.07, 9.17, 41.53], [2.13, 7.62, 40.32], [3.99, 7.62, 39.1], [3.05, 9.18, 36.9], [3.97, 7.62, 34.72], [2.11, 7.68, 33.49], [3.06, 9.22, 32.27], [1.24, 12.29, 43.71], [0.28, 1.39, 41.53], [4.92, 12.29, 40.32], [1.21, 12.29, 39.1], [0.27, 1.4, 36.9], [1.22, 12.3, 34.7], [4.98, 12.28, 33.49], [0.32, 1.35, 32.18], [4.02, 10.73, 43.71], [3.07, 12.28, 41.53], [2.13, 10.73, 40.32], [3.99, 10.73, 39.1], [3.05, 12.29, 36.9], [3.98, 10.75, 34.73], [2.11, 10.7, 33.53], [3.11, 12.26, 32.37], [1.24, 2.95, 43.71], [0.28, 4.5, 41.53], [4.92, 2.95, 40.32], [1.21, 2.95, 39.1], [0.27, 4.51, 36.9], [1.25, 2.95, 34.62], [4.99, 2.94, 33.41], [0.36, 4.54, 32.22], [4.02, 1.4, 43.71], [3.07, 2.95, 41.53], [2.13, 1.39, 40.32], [3.99, 1.39, 39.1], [3.05, 2.95, 36.9], [4.03, 1.43, 34.66], [2.18, 1.39, 33.43], [3.15, 2.96, 32.14], [4.02, 4.51, 43.71], [3.07, 6.06, 41.53], [2.13, 4.51, 40.32], [3.99, 4.51, 39.1], [3.05, 6.07, 36.9], [4.04, 4.49, 34.65], [2.17, 4.52, 33.46], [3.05, 6.1, 32.36]], "largest_force_eV_per_A": 0.078}, "notes_on_the_results": {"warnings": ["The Fermi level has reached r²SCAN's own conduction band, whose carriers hold it back, so the barriers are less sure. The edges are read just behind the relaxed atoms.", "A negative barrier's size isn't reliable, since the edges were corrected after the charge had settled, and the k-mesh misses the band's extremum. It means that there is little or no barrier, and that the other is about the gap.", "The joined cell has rearranged, moving an atom of Ge in Cu₂ZnGeSe₄ by 1.4 Å, and another search could end elsewhere.", "The crystals have begun to react or mix, and the values include that. These atoms have lost at least half of their shortest bonds to their own crystal, and are bonded to the other: 1 Ge of Cu₂ZnGeSe₄ (from Se to Nb) and 2 Se of Cu₂ZnGeSe₄ (from Ge to Nb)."]}, "run_times": ["structure search with the learned potential PET-MAD and D3 (144 atoms): 249 s on 16 vCPUs (AMD EPYC).", "r²SCAN+rVV10 potentials and edges of a bulk crystal in our DFT code (8 atoms): 9 s on 16 vCPUs (Intel Xeon).", "HSE06 band edges of a bulk crystal in our DFT code (8 atoms): 12 s on 16 vCPUs (AMD EPYC).", "r²SCAN+rVV10 relaxation of a slab in our DFT code, 5 runs (64 to 144 atoms): 135 to 1,122 s each on 16 vCPUs (Intel Xeon).", "r²SCAN+rVV10 single point of a slab in our DFT code, 2 runs (144 atoms): 294 to 460 s each on 60 vCPUs (Intel Xeon).", "r²SCAN+rVV10 single point of a slab in our DFT code, 3 runs (64 to 80 atoms): 72 to 330 s each on 16 vCPUs (Intel Xeon)."]}